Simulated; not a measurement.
{"material": "P6₃/mmc Ta₂GaC(0001) on Pnma Mg₂SiO₄(101)", "family": "metals on semiconductors and insulators", "design": {"substrate": "Mg2SiO4", "film": "Ta2GaC", "fit": 1}, "method": "One abrupt interface between two stoichiometric slabs in vacuum, at 0 K, with the film strained to the substrate. Indices are on the axes of each space group's standard setting. Each crystal was relaxed beforehand in r²SCAN+rVV10 in VASP. The learned potential PET-MAD ranked its faces and endings, and with D3 chose the arrangement, and but for magnetic metals and some other magnets set the film's thinning and inner displacements and each slab's far face, which DFT holds as they are. r²SCAN+rVV10 in our DFT code (PAW, 480 eV, dipole correction) relaxed up to 6 Å on each side of the interface, and the same atoms of each slab alone, for up to three pairs of endings. The values are those of the pair with the highest work of separation less the cost of its two cuts, which is the potential's less what the bare slabs gain in DFT. Band edges are those of the unstrained bulk crystals in HSE06, plus any spin–orbit shift from r²SCAN in VASP, lined up by the atoms' potentials in each slab's middle, and followed to the interface along any field there.", "check_against_measurements": {"summary": "The barriers were compared with published measurements on 249 pairs, whatever face was measured and with a pair's two barriers related by its measured gap, and were 0.45 eV off for electrons and 0.53 for holes (root mean square), with the largest misses on wide gaps. Their differences between two substrates under one metal beat predicting none, though for electrons only narrowly without the gaps of over 5 eV, but those between two metals on one substrate didn't: they were 0.44 eV off against 0.38, though 70% of those measured at 0.2 eV or more had the right sign. The works were compared with those of 62 pairs, mostly from liquid drops on ceramics or glass and then raised by 28% (the median by which the solid metals' calculated surface energies exceed their liquids' measured surface tensions), and were 0.76 J/m² too high on average, most of all on nitrides, SiC and diamond, and their differences were worse than predicting none (1.04 against 0.54 J/m²). The dipole is unchecked. Where two metals' barriers were calculated to differ by 0.65 eV or more, the measured difference was typically a third of that, so a ranking of metals is the calculation's, and may not hold in real contacts. The 25 electron barriers that were calculated at 0.6 eV or less, with 1.5 eV or more for holes, were 0.5 eV too low on average. About a fifth of the library was added after this comparison: most of its magnets, ordered alloys and semimetals, every crystal of over 24 atoms, and those with Pr, Nd or a noble gas. Eleven electron barriers with those metals, seven of them Cr's, were then 0.77 eV off, or 0.43 without Cr on BN, which was 2.2 eV too low. Three more were stopped unfinished.", "properties": {"electron barrier": {"bar": "missed, with an error in a change of substrate of 0.63 eV, against a bar of 0.40 and 1.31 for predicting no change", "least_change_taken_as_resolved": "0.65 eV"}, "hole barrier": {"bar": "missed, with an error in a change of substrate of 0.80 eV, against a bar of 0.40 and 1.71 for predicting no change", "least_change_taken_as_resolved": "0.8 eV"}}, "failed": {"a barrier's change between two metals on one substrate": "an error of 0.44 eV, against a bar of 0.40 and 0.38 for predicting no change", "work of separation": "an error in a change of 1.04 J/m², against a bar of 0.45 and 0.54 for predicting no change"}}, "known_limit": "Against measurements of liquid metals on crystals with a gap, this method's works of separation did worse than predicting no change. They are those of ideal, clean faces, and can be many times the measured ones, above all on diamond, SiC and nitrides.", "warnings": ["Only those faces of Mg₂SiO₄ that have small cells were tried, so it may have one of lower energy.", "Nothing tests how far the two crystals would react in time, or whether this interface could be grown. Other faces, endings or oxygen contents can give very different values."], "caution": "Some of these results are doubtful; see the notes after them.", "substrate": {"formula": "Mg2SiO4", "space_group": "Pnma", "lattice_lengths_A": [10.116, 5.941, 4.739], "face": "(101)", "cells_in_the_ending": 1, "outer_planes_before_relaxing": "Mg₂, O₃ at 0.5 Å, Mg₂O at 1.1 Å, SiO₂ at 1.4 Å (the cut goes through a plane of Mg₄, and leaves it partly filled, with Mg₂)", "on_the_relaxed_bare_face": "each element's outermost atom lies at a depth of 0.0 Å for Mg, 0.0 Å for O and 0.9 Å for Si", "hse06_gap_eV": 6.78, "r2scan_rvv10_gap_without_spin_orbit_coupling_eV": 5.67, "spin_orbit_coupling_included": false, "bare_ionisation_energy_eV": 6.8, "bare_electron_affinity_eV": 0.01}, "film": {"formula": "Ta2GaC", "space_group": "P6_3/mmc", "lattice_lengths_A": [3.097, 3.097, 13.534], "face": "(0001)", "cells_in_the_ending": 1, "outer_planes_before_relaxing": "Ta, C at 1.2 Å, Ta at 2.5 Å", "on_the_relaxed_bare_face": "each element's outermost atom lies at a depth of 0.0 Å for Ta, 1.2 Å for C and 4.6 Å for Ga", "note": "The lattice lengths are the unstrained crystal's, and the bare levels the strained film's.", "bare_work_function_eV": 5.03}, "fit": "8 cells of Ta₂GaC(0001) on 1 of Mg₂SiO₄(101), with [11-20] along [010], in 66.4 Å² and 204 atoms; the film is strained by +4.1% and −4.1% in the plane and +0.0% along its normal", "values": {"electron_barrier_eV": 2.14, "hole_barrier_eV": 4.65, "work_of_separation_J_per_m2": 1.75, "shortest_distance_across_A": 2.14, "interface_dipole_eV": 2.88}, "standard_errors": {}, "definitions": {"electron_barrier_eV": "The substrate's conduction edge less the Fermi level.", "hole_barrier_eV": "The Fermi level less the substrate's valence edge.", "work_of_separation_J_per_m2": "The energy to part the interface into two relaxed slabs, with the film still strained.", "shortest_distance_across_A": "The shortest distance between an atom of the substrate and one of the film.", "interface_dipole_eV": "How far joining raises the film's levels against the substrate's, from where a common vacuum level puts them."}, "search": ["the learned potential PET-MAD, with D3's dispersion, relaxed 32 placings of 2 pairs of endings, and has a work of separation of 1.91 J/m² for this one", "Mg₂SiO₄ ends, before relaxing and in one cell of its face, in Mg₂, O₃ at 0.5 Å, Mg₂O at 1.1 Å, SiO₂ at 1.4 Å (the cut goes through a plane of Mg₄, and leaves it partly filled, with Mg₂)", "Ta₂GaC ends, before relaxing and in one cell of its face, in Ta, C at 1.2 Å, Ta at 2.5 Å"], "other_endings": ["in the same DFT with Ta₂GaC ending in Ga, Ta at 2.1 Å, which ranks 0.49 J/m² behind: electron barrier 2.90 eV, hole barrier 3.88 eV, dipole +1.74 eV and work of separation 1.35 J/m², with a bare work function of 4.66 eV for Ta₂GaC and Ga–O nearest across (its joined cell's furthest atom, of Ga, moved 1.12 Å; less sure, for states deep in a bare slab's gap and a rearranged bare slab)"], "bonding": "shortest distance across 2.14 Å (Ta–O, the film's atom first); contacts within 1.17 times their covalent radii and 0.7 Å of both atoms' shortest: Ta–O 6.0 per nm² at 2.14–2.23 Å, Ta–Mg 9.0 per nm² at 2.78–3.38 Å", "structure": {"cell_A": [[5.941, 0.0, 0.0], [0.0, 11.171, 0.0], [0.0, 0.0, 48.0]], "symbols": "Mg Mg O O O O Mg Mg O O Si O O Si Si O O Si O O Mg Mg O O O O Mg Mg Mg Mg O O O O Mg Mg O O Si O O Si Si O O Si O O Mg Mg O O O O Mg Mg Mg Mg O O O O Mg Mg O O Si O O Si Si O O Si O O Mg Mg O O O O Mg Mg Mg Mg O O O O Mg Mg O O Si O O Si Si O O Si O O Mg Mg O O O O Mg Mg Mg Mg O O O O Mg Mg O O Si O O Si Si O O Si O O Mg Mg O O O O Mg Mg Ga Ta C Ta Ga Ta C Ta Ga Ta C Ta Ga Ta C Ta Ga Ta C Ta Ga Ta C Ta Ga Ta C Ta Ga Ta C Ta Ga Ta C Ta Ga Ta C Ta Ga Ta C Ta Ga Ta C Ta Ga Ta C Ta Ga Ta C Ta Ga Ta C Ta Ga Ta C Ta", "substrate_atoms": 140, "positions_from_the_learned_potential_A": [[3.25, 6.97, 6.91], [2.53, 1.66, 6.93], [0.02, 3.23, 7.06], [3.18, 3.46, 6.99], [4.55, 8.26, 7.1], [1.62, 7.9, 7.51], [1.47, 4.22, 7.89], [1.49, 9.77, 8.1], [1.43, 0.59, 8.02], [4.22, 1.32, 7.88], [4.57, 2.93, 7.8], [0.21, 5.77, 8.48], [2.75, 5.82, 8.39], [4.5, 8.8, 8.59], [1.42, 6.79, 8.72], [5.77, 9.73, 9.05], [3.22, 9.75, 8.99], [1.44, 1.35, 9.46], [1.53, 3.0, 9.43], [4.5, 3.53, 9.36], [4.48, 5.64, 9.6], [4.41, 0.2, 9.6], [4.45, 7.68, 9.83], [1.48, 7.47, 10.19], [0.12, 1.09, 10.38], [2.73, 1.02, 10.41], [2.99, 8.73, 10.85], [3.01, 3.1, 10.81], [5.94, 3.15, 10.81], [5.92, 8.72, 10.87], [5.76, 5.19, 11.34], [3.17, 5.18, 11.31], [4.45, 10.01, 11.47], [1.48, 9.77, 11.81], [1.49, 6.16, 11.97], [1.49, 0.61, 12.07], [1.49, 2.76, 12.23], [4.46, 3.19, 12.27], [4.46, 4.85, 12.27], [0.19, 7.77, 12.73], [2.78, 7.77, 12.73], [4.46, 10.73, 12.9], [1.49, 8.71, 13.08], [5.75, 0.5, 13.25], [3.16, 0.5, 13.25], [1.49, 3.42, 13.71], [1.49, 5.08, 13.71], [4.46, 5.51, 13.74], [4.46, 7.65, 13.91], [4.46, 2.1, 13.99], [4.46, 9.67, 14.18], [1.49, 9.42, 14.53], [0.19, 3.09, 14.65], [2.78, 3.09, 14.65], [2.97, 10.72, 15.14], [2.97, 5.14, 15.14], [0.0, 5.14, 15.14], [0.0, 10.72, 15.14], [5.75, 7.19, 15.62], [3.16, 7.19, 15.62], [4.46, 0.86, 15.74], [1.49, 0.61, 16.09], [1.49, 8.18, 16.28], [1.49, 2.62, 16.36], [1.49, 4.77, 16.53], [4.46, 5.2, 16.56], [4.46, 6.86, 16.56], [0.19, 9.78, 17.02], [2.78, 9.78, 17.02], [4.46, 1.57, 17.19], [1.49, 10.72, 17.37], [5.75, 2.51, 17.54], [3.16, 2.51, 17.54], [1.49, 5.43, 18.0], [1.49, 7.09, 18.0], [4.46, 7.52, 18.04], [4.46, 9.66, 18.2], [4.46, 4.11, 18.28], [4.46, 0.51, 18.47], [1.49, 0.26, 18.82], [0.19, 5.1, 18.95], [2.78, 5.1, 18.95], [2.97, 1.56, 19.43], [2.97, 7.15, 19.43], [0.0, 7.15, 19.43], [0.0, 1.56, 19.43], [5.75, 9.2, 19.91], [3.16, 9.2, 19.91], [4.46, 2.87, 20.03], [1.49, 2.62, 20.39], [1.49, 10.19, 20.58], [1.49, 4.63, 20.65], [1.49, 6.78, 20.82], [4.46, 7.21, 20.85], [4.46, 8.87, 20.85], [0.19, 0.62, 21.31], [2.78, 0.62, 21.31], [4.46, 3.58, 21.48], [1.49, 1.56, 21.66], [5.75, 4.52, 21.83], [3.16, 4.52, 21.83], [1.49, 7.44, 22.29], [1.49, 9.1, 22.29], [4.48, 9.49, 22.33], [4.47, 0.49, 22.44], [4.46, 6.12, 22.57], [4.42, 2.53, 22.76], [1.46, 2.28, 23.11], [0.21, 7.09, 23.26], [2.78, 7.08, 23.22], [2.9, 3.6, 23.79], [3.03, 9.13, 23.72], [0.07, 9.16, 23.74], [5.82, 3.54, 23.81], [5.84, 11.16, 24.08], [3.27, 0.02, 24.06], [4.3, 4.81, 24.63], [1.33, 4.56, 24.79], [1.58, 0.97, 24.69], [1.52, 6.59, 24.8], [1.64, 8.69, 25.19], [4.54, 9.23, 25.12], [4.54, 10.89, 25.04], [0.03, 2.5, 25.62], [2.62, 2.56, 25.65], [4.15, 5.45, 26.17], [1.29, 3.43, 26.02], [5.45, 6.48, 26.36], [2.78, 6.35, 26.32], [1.88, 9.51, 26.61], [1.8, 11.09, 26.3], [4.59, 0.42, 26.45], [4.23, 2.33, 26.84], [4.82, 8.31, 26.91], [4.09, 4.3, 27.35], [1.09, 4.05, 27.48], [0.53, 9.3, 27.53], [3.17, 9.16, 27.55], [0.31, 0.31, 27.44], [1.12, 6.01, 27.45], [5.19, 8.64, 41.09], [0.74, 9.59, 38.96], [5.19, 10.54, 37.72], [5.19, 8.7, 36.47], [0.73, 9.71, 34.32], [5.19, 8.72, 32.2], [5.15, 10.52, 30.93], [0.65, 9.57, 29.69], [3.7, 5.85, 41.09], [5.19, 6.8, 38.96], [3.7, 7.75, 37.72], [3.7, 5.91, 36.47], [5.19, 6.91, 34.32], [3.72, 5.87, 32.19], [3.73, 7.8, 31.0], [5.22, 6.8, 29.83], [2.22, 8.64, 41.09], [3.71, 9.59, 38.96], [2.22, 10.54, 37.72], [2.22, 8.7, 36.47], [3.7, 9.71, 34.32], [2.21, 8.72, 32.19], [2.19, 10.52, 30.92], [3.62, 9.55, 29.63], [0.73, 5.85, 41.09], [2.22, 6.8, 38.96], [0.73, 7.75, 37.72], [0.73, 5.91, 36.47], [2.22, 6.91, 34.32], [0.74, 5.86, 32.19], [0.74, 7.76, 30.99], [2.27, 6.79, 29.89], [5.19, 3.05, 41.09], [0.74, 4.01, 38.96], [5.19, 4.96, 37.72], [5.19, 3.11, 36.47], [0.73, 4.12, 34.32], [5.19, 3.13, 32.16], [5.22, 4.9, 30.89], [0.81, 3.98, 29.6], [3.7, 0.26, 41.09], [5.19, 1.22, 38.96], [3.7, 2.17, 37.72], [3.7, 0.32, 36.47], [5.19, 1.33, 34.32], [3.68, 0.31, 32.18], [3.69, 2.22, 30.95], [5.16, 1.24, 29.83], [2.22, 3.05, 41.09], [3.71, 4.01, 38.96], [2.22, 4.96, 37.72], [2.22, 3.11, 36.47], [3.7, 4.12, 34.32], [2.23, 3.14, 32.16], [2.26, 4.9, 30.89], [3.8, 4.04, 29.5], [0.73, 0.26, 41.09], [2.22, 1.22, 38.96], [0.73, 2.17, 37.72], [0.73, 0.32, 36.47], [2.22, 1.33, 34.32], [0.73, 0.32, 32.19], [0.75, 2.18, 30.93], [2.22, 1.21, 29.74]], "relaxed_positions_A": [[3.25, 6.97, 6.91], [2.53, 1.66, 6.93], [0.02, 3.23, 7.06], [3.18, 3.46, 6.99], [4.55, 8.26, 7.1], [1.62, 7.9, 7.51], [1.47, 4.22, 7.89], [1.49, 9.77, 8.1], [1.43, 0.59, 8.02], [4.22, 1.32, 7.88], [4.57, 2.93, 7.8], [0.21, 5.77, 8.48], [2.75, 5.82, 8.39], [4.5, 8.8, 8.59], [1.42, 6.79, 8.72], [5.77, 9.73, 9.05], [3.22, 9.75, 8.99], [1.44, 1.35, 9.46], [1.53, 3.0, 9.43], [4.5, 3.53, 9.36], [4.48, 5.64, 9.6], [4.41, 0.2, 9.6], [4.45, 7.68, 9.83], [1.48, 7.47, 10.19], [0.12, 1.09, 10.38], [2.73, 1.02, 10.41], [2.99, 8.73, 10.85], [3.01, 3.1, 10.81], [5.94, 3.15, 10.81], [5.92, 8.72, 10.87], [5.76, 5.19, 11.34], [3.17, 5.18, 11.31], [4.45, 10.01, 11.47], [1.48, 9.77, 11.81], [1.49, 6.16, 11.97], [1.49, 0.61, 12.07], [1.49, 2.76, 12.23], [4.46, 3.19, 12.27], [4.46, 4.85, 12.27], [0.19, 7.77, 12.73], [2.78, 7.77, 12.73], [4.46, 10.73, 12.9], [1.49, 8.71, 13.08], [5.75, 0.5, 13.25], [3.16, 0.5, 13.25], [1.49, 3.42, 13.71], [1.49, 5.08, 13.71], [4.46, 5.51, 13.74], [4.46, 7.65, 13.91], [4.46, 2.1, 13.99], [4.46, 9.67, 14.18], [1.49, 9.42, 14.53], [0.19, 3.09, 14.65], [2.78, 3.09, 14.65], [2.97, 10.72, 15.14], [2.97, 5.14, 15.14], [0.0, 5.14, 15.14], [0.0, 10.72, 15.14], [5.75, 7.19, 15.62], [3.16, 7.19, 15.62], [4.46, 0.86, 15.74], [1.49, 0.61, 16.09], [1.49, 8.18, 16.28], [1.49, 2.62, 16.36], [1.49, 4.77, 16.53], [4.46, 5.2, 16.56], [4.46, 6.86, 16.56], [0.19, 9.78, 17.02], [2.78, 9.78, 17.02], [4.46, 1.57, 17.19], [1.49, 10.72, 17.37], [5.75, 2.51, 17.54], [3.16, 2.51, 17.54], [1.49, 5.43, 18.0], [1.49, 7.09, 18.0], [4.46, 7.52, 18.04], [4.46, 9.66, 18.2], [4.46, 4.11, 18.28], [4.46, 0.51, 18.47], [1.49, 0.26, 18.82], [0.19, 5.1, 18.95], [2.78, 5.1, 18.95], [2.97, 1.56, 19.43], [2.97, 7.15, 19.43], [0.0, 7.15, 19.43], [0.0, 1.56, 19.43], [5.75, 9.2, 19.91], [3.16, 9.2, 19.91], [4.46, 2.87, 20.03], [1.49, 2.62, 20.39], [1.49, 10.19, 20.58], [1.49, 4.63, 20.65], [1.49, 6.78, 20.82], [4.46, 7.21, 20.85], [4.46, 8.87, 20.85], [0.19, 0.62, 21.31], [2.78, 0.62, 21.31], [4.46, 3.58, 21.48], [1.49, 1.56, 21.66], [5.75, 4.52, 21.83], [3.16, 4.52, 21.83], [1.49, 7.44, 22.29], [1.49, 9.1, 22.29], [4.48, 9.5, 22.33], [4.47, 0.5, 22.45], [4.46, 6.12, 22.59], [4.42, 2.53, 22.77], [1.47, 2.29, 23.1], [0.2, 7.1, 23.26], [2.78, 7.08, 23.23], [2.91, 3.6, 23.79], [3.03, 9.13, 23.72], [0.07, 9.17, 23.74], [5.83, 3.55, 23.81], [5.83, 11.18, 24.09], [3.24, 0.02, 24.07], [4.34, 4.82, 24.61], [1.34, 4.58, 24.79], [1.57, 0.99, 24.72], [1.49, 6.6, 24.82], [1.63, 8.72, 25.21], [4.54, 9.23, 25.13], [4.53, 10.9, 25.05], [0.06, 2.52, 25.63], [2.65, 2.59, 25.64], [4.21, 5.47, 26.14], [1.32, 3.46, 26.03], [5.54, 6.48, 26.33], [2.85, 6.37, 26.27], [1.86, 9.54, 26.62], [1.77, 11.12, 26.34], [4.57, 0.44, 26.45], [4.25, 2.37, 26.81], [4.79, 8.28, 26.9], [4.15, 4.32, 27.34], [1.16, 4.09, 27.5], [0.51, 9.31, 27.54], [3.16, 9.18, 27.56], [0.25, 0.3, 27.45], [1.22, 6.05, 27.44], [5.17, 8.6, 41.11], [0.72, 9.56, 38.98], [5.17, 10.51, 37.74], [5.17, 8.66, 36.49], [0.71, 9.67, 34.35], [5.17, 8.7, 32.2], [5.14, 10.46, 30.96], [0.65, 9.54, 29.7], [3.69, 5.81, 41.11], [5.17, 6.76, 38.98], [3.69, 7.71, 37.74], [3.69, 5.87, 36.49], [5.17, 6.87, 34.35], [3.7, 5.84, 32.2], [3.71, 7.79, 30.99], [5.2, 6.76, 29.86], [2.2, 8.6, 41.11], [3.69, 9.56, 38.98], [2.2, 10.51, 37.74], [2.2, 8.66, 36.49], [3.68, 9.67, 34.35], [2.2, 8.7, 32.2], [2.17, 10.48, 30.94], [3.61, 9.57, 29.63], [0.72, 5.81, 41.11], [2.2, 6.76, 38.98], [0.72, 7.71, 37.74], [0.71, 5.87, 36.49], [2.2, 6.87, 34.35], [0.71, 5.84, 32.21], [0.71, 7.76, 31.0], [2.24, 6.75, 29.94], [5.17, 3.02, 41.11], [0.72, 3.97, 38.98], [5.17, 4.92, 37.74], [5.17, 3.07, 36.49], [0.71, 4.08, 34.35], [5.17, 3.1, 32.15], [5.2, 4.85, 30.91], [0.78, 3.97, 29.6], [3.69, 0.22, 41.11], [5.17, 1.18, 38.98], [3.69, 2.13, 37.74], [3.69, 0.28, 36.49], [5.17, 1.29, 34.35], [3.67, 0.29, 32.2], [3.66, 2.2, 30.93], [5.13, 1.18, 29.86], [2.2, 3.02, 41.11], [3.69, 3.97, 38.98], [2.2, 4.92, 37.74], [2.2, 3.07, 36.49], [3.68, 4.08, 34.35], [2.2, 3.1, 32.15], [2.22, 4.85, 30.92], [3.75, 4.05, 29.52], [0.72, 0.22, 41.11], [2.2, 1.18, 38.98], [0.72, 2.13, 37.74], [0.71, 0.28, 36.49], [2.2, 1.29, 34.35], [0.71, 0.29, 32.2], [0.72, 2.16, 30.92], [2.21, 1.17, 29.78]], "largest_force_eV_per_A": 0.072}, "notes_on_the_results": {"warnings": ["Alone, the slab of Mg₂SiO₄ has states deep in its gap, as a face that isn't fully reconstructed does. Its bare levels, the dipole and the work may therefore be far from a real surface's, and so may the line-up where the crystals hardly bond.", "The joined cell has rearranged, moving an atom of Mg in Mg₂SiO₄ by 1.4 Å, and another search could end elsewhere.", "Alone, the slab of Mg₂SiO₄ has rearranged, moving an atom of Mg by 2.0 Å, much as in the joined cell. Its bare levels are that slab's, and the work is measured against it."]}, "run_times": ["structure search with the learned potential PET-MAD and D3 (204 atoms): 630 s on 16 vCPUs (AMD EPYC).", "r²SCAN+rVV10 potentials and edges of a bulk crystal in our DFT code (28 atoms): 7 s on 16 vCPUs (Intel Xeon).", "HSE06 band edges of a bulk crystal in our DFT code (28 atoms): 14 s on 16 vCPUs (Intel Xeon).", "r²SCAN+rVV10 relaxation of a slab in our DFT code, 5 runs (64 to 204 atoms): 164 to 1,114 s each on 16 vCPUs (Intel Xeon).", "r²SCAN+rVV10 single point of a slab in our DFT code, 2 runs (204 atoms): 294 to 425 s each on 60 vCPUs (Intel Xeon).", "r²SCAN+rVV10 single point of a slab in our DFT code, 3 runs (64 to 140 atoms): 79 to 187 s each on 16 vCPUs (Intel Xeon)."]}